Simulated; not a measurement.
{"material": "R-3c NdAlO₃(0001) on P2₁2₁2₁ BaSiO₃(001)", "family": "junctions of semiconductors and insulators", "design": {"substrate": "BaSiO3", "film": "NdAlO3", "fit": 1}, "method": "One abrupt interface between two stoichiometric slabs in vacuum, at 0 K, with the film strained to the substrate. Indices are on the axes of each space group's standard setting. Each crystal was relaxed beforehand in r²SCAN+rVV10 in VASP. The learned potential PET-MAD ranked its faces and endings, and with D3 chose the arrangement, and but for magnetic metals and some other magnets set the film's thinning and inner displacements and each slab's far face, which DFT holds as they are. r²SCAN+rVV10 in our DFT code (PAW, 480 eV, dipole correction) relaxed up to 6 Å on each side of the interface, and the same atoms of each slab alone, for up to three pairs of endings. The values are those of the pair with the highest work of separation less the cost of its two cuts, which is the potential's less what the bare slabs gain in DFT. Band edges are those of the unstrained bulk crystals in HSE06, plus any spin–orbit shift from r²SCAN in VASP, lined up by the atoms' potentials in each slab's middle, and followed to the interface along any field there.", "check_against_measurements": {"summary": "The valence offsets were compared with published measurements on 103 pairs, whatever face was measured, and the conduction offsets on 40, many of them derived from measured gaps. They were 0.91 and 0.93 eV off (root mean square). Half of the valence offsets were within 0.38 eV, but 19 missed by over 1 eV, and the worst by 3.9 eV. Sorted afterwards, those with a face that is said to be made neutral by a partly filled plane, or with a warning of a field, did no better than predicting no change, and those with a gap of over 6 eV were about 1.2 eV off. The work and the dipole are unchecked. About a fifth of the library was added after this comparison: most of its magnets, ordered alloys and semimetals, every crystal of over 24 atoms, and those with Pr, Nd or a noble gas.", "properties": {"valence offset": {"bar": "missed, with a mean error in a change of 0.92 eV, against a bar of 0.35 and 1.76 for predicting no change", "least_change_taken_as_resolved": "0.95 eV"}, "conduction offset": {"bar": "missed, with a mean error in a change of 0.70 eV, against a bar of 0.35 and 1.42 for predicting no change", "least_change_taken_as_resolved": "0.95 eV"}}}, "warnings": ["The 4f electrons of Nd are held in the core, as for a trivalent atom, by pslibrary's PAW files with an added f projector that was set by agreement with VASP.", "In real NdAlO₃, 4f levels can lie inside this gap, which may then be narrower by half an eV or more, and neither code has them.", "Nothing tests how far the two crystals would react in time, or whether this interface could be grown. Other faces, endings or oxygen contents can give very different values."], "caution": "Some of these results are doubtful; see the notes after them.", "substrate": {"formula": "BaSiO3", "space_group": "P2_12_12_1", "lattice_lengths_A": [4.569, 5.577, 12.419], "face": "(001)", "cells_in_the_ending": 1, "outer_planes_before_relaxing": "O, Ba at 0.3 Å, SiO at 1.0 Å, O at 1.5 Å", "on_the_relaxed_bare_face": "each element's outermost atom lies at a depth of 0.0 Å for O, 0.3 Å for Ba and 1.1 Å for Si", "hse06_gap_eV": 6.46, "r2scan_rvv10_gap_without_spin_orbit_coupling_eV": 5.34, "spin_orbit_coupling_included": true, "bare_ionisation_energy_eV": 6.37, "bare_electron_affinity_eV": -0.09}, "film": {"formula": "NdAlO3", "space_group": "R-3c", "lattice_lengths_A": [5.316, 5.316, 12.875], "face": "(0001)", "cells_in_the_ending": 2, "outer_planes_before_relaxing": "NdO₃, Al₂ at 1.1 Å, Nd₂O₆ at 2.1 Å", "on_the_relaxed_bare_face": "each element's outermost atom lies at a depth of 0.0 Å for O, 0.3 Å for Nd and 1.3 Å for Al", "note": "The lattice lengths are the unstrained crystal's, and the bare levels the strained film's.", "hse06_gap_eV": 5.68, "r2scan_rvv10_gap_without_spin_orbit_coupling_eV": 4.71, "spin_orbit_coupling_included": true, "bare_ionisation_energy_eV": 7.73, "bare_electron_affinity_eV": 2.05}, "fit": "2 cells of NdAlO₃(0001) on 2 of BaSiO₃(001), with [2-1-10] along [010], in 51.0 Å² and 150 atoms; the film is strained by +4.9% and −0.8% in the plane and −0.8% along its normal", "values": {"valence_offset_eV": -0.57, "conduction_offset_eV": -1.36, "work_of_separation_J_per_m2": 1.08, "shortest_distance_across_A": 2.39, "interface_dipole_eV": 0.78, "alignment": "staggered (type II), with the lower conduction edge in NdAlO₃ and the higher valence edge in BaSiO₃"}, "standard_errors": {}, "definitions": {"valence_offset_eV": "The film's valence edge less the substrate's.", "conduction_offset_eV": "The film's conduction edge less the substrate's.", "work_of_separation_J_per_m2": "The energy to part the interface into two relaxed slabs, with the film still strained.", "shortest_distance_across_A": "The shortest distance between an atom of the substrate and one of the film.", "interface_dipole_eV": "How far joining raises the film's levels against the substrate's, from where a common vacuum level puts them."}, "search": ["the learned potential PET-MAD, with D3's dispersion, relaxed 32 placings, and has a work of separation of 1.05 J/m² for this one", "BaSiO₃ ends, before relaxing and in one cell of its face, in O, Ba at 0.3 Å, SiO at 1.0 Å, O at 1.5 Å", "NdAlO₃(0001) is made neutral by a partly filled outer plane, and ends, before relaxing and in 2 cells of its face, in NdO₃, Al₂ at 1.1 Å, Nd₂O₆ at 2.1 Å", "the potential has no spin, and was given La in place of Nd"], "other_endings": [], "bonding": "shortest distance across 2.39 Å (Nd–O, the film's atom first); contacts within 1.17 times their covalent radii and 0.7 Å of both atoms' shortest: Nd–O 3.9 per nm² at 2.39–2.59 Å, O–Ba 5.9 per nm² at 2.70–3.05 Å, Nd–Si 2.0 per nm² at 3.06 Å", "structure": {"cell_A": [[0.0, 5.577, 0.0], [-9.139, 0.0, 0.0], [0.0, 0.0, 51.2]], "symbols": "O Ba O Si O O Si O Ba O O Ba O Si O O Si O Ba O O Ba O Si O O Si O Ba O O Ba O Si O O Si O Ba O O Ba O Si O O Si O Ba O O Ba O Si O O Si O Ba O Nd O O O Al Al Nd O O O Nd O O O Al Al Nd O O O Nd O O O Al Al Nd O O O Nd O O O Al Al Nd O O O Nd O O O Al Al Nd O O O Nd O O O Al Al Nd O O O Nd O O O Al Al Nd O O O Nd O O O Al Al Nd O O O Nd O O O Al Al O O Nd O", "substrate_atoms": 60, "positions_from_the_learned_potential_A": [[-1.1, 2.27, 6.53], [-3.31, 3.79, 6.82], [-1.1, 5.15, 7.32], [-0.8, 1.13, 7.59], [-3.73, 1.17, 7.97], [-1.44, 1.52, 9.1], [-3.07, 1.66, 9.42], [-3.36, 3.23, 9.61], [-1.02, 4.53, 10.27], [-3.41, 0.66, 10.62], [-1.16, 3.43, 12.66], [-3.52, 1.76, 12.98], [-1.17, 0.45, 13.57], [-1.47, 4.47, 13.83], [-3.09, 4.36, 14.2], [-0.81, 4.01, 15.29], [-3.76, 3.89, 15.66], [-3.46, 2.34, 15.92], [-1.23, 1.03, 16.51], [-3.44, 4.94, 16.83], [-1.06, 2.13, 18.82], [-3.31, 3.84, 19.17], [-1.16, 5.18, 19.91], [-0.77, 1.15, 20.05], [-3.75, 1.35, 20.4], [-1.45, 1.81, 21.42], [-3.04, 1.67, 21.85], [-3.48, 3.06, 22.52], [-0.96, 4.41, 22.81], [-3.22, 0.51, 22.93], [-5.67, 2.27, 6.53], [-7.88, 3.79, 6.82], [-5.67, 5.15, 7.32], [-5.37, 1.13, 7.59], [-8.3, 1.17, 7.97], [-6.01, 1.52, 9.1], [-7.64, 1.66, 9.42], [-7.93, 3.23, 9.61], [-5.59, 4.53, 10.27], [-7.98, 0.66, 10.62], [-5.73, 3.43, 12.66], [-8.08, 1.76, 12.98], [-5.74, 0.45, 13.57], [-6.04, 4.47, 13.83], [-7.66, 4.36, 14.2], [-5.38, 4.01, 15.29], [-8.33, 3.89, 15.66], [-8.03, 2.34, 15.92], [-5.8, 1.03, 16.51], [-8.01, 4.94, 16.83], [-5.74, 2.12, 18.91], [-7.87, 3.85, 19.25], [-5.58, 5.12, 19.82], [-5.38, 1.11, 20.09], [-8.29, 1.2, 20.4], [-6.02, 1.49, 21.57], [-7.66, 1.61, 21.91], [-7.93, 3.18, 22.09], [-5.76, 4.5, 22.93], [-8.04, 0.51, 22.99], [-8.29, 5.13, 44.39], [-1.23, 4.02, 44.15], [-8.52, 1.82, 44.31], [-6.08, 4.78, 44.67], [-5.34, 4.84, 43.14], [-0.71, 2.5, 43.34], [-2.2, 4.9, 42.22], [-6.83, 5.14, 42.18], [-0.13, 0.49, 42.19], [-8.84, 3.35, 42.1], [-6.86, 2.06, 42.18], [-2.16, 2.22, 42.3], [-4.73, 3.4, 42.3], [-4.37, 0.55, 42.39], [-8.32, 4.87, 41.1], [-3.75, 2.07, 41.33], [-5.22, 4.9, 40.03], [-0.68, 4.64, 40.02], [-7.33, 3.59, 40.07], [-7.71, 0.81, 40.05], [-0.73, 2.07, 40.1], [-5.27, 1.85, 40.15], [-2.85, 0.75, 40.13], [-3.12, 3.54, 40.11], [-2.19, 4.85, 39.0], [-6.77, 2.08, 39.0], [-8.27, 4.83, 37.91], [-3.69, 5.1, 37.91], [-6.14, 0.56, 37.9], [-5.86, 3.37, 37.93], [-3.7, 2.04, 37.91], [-8.26, 2.31, 37.91], [-1.57, 3.35, 37.9], [-1.29, 0.59, 37.93], [-5.23, 4.86, 36.85], [-0.66, 2.07, 36.85], [-2.18, 4.89, 35.78], [-6.77, 4.62, 35.78], [-4.32, 3.58, 35.8], [-4.6, 0.76, 35.76], [-6.75, 2.1, 35.78], [-2.2, 1.83, 35.78], [-8.89, 0.79, 35.8], [-0.04, 3.55, 35.76], [-8.28, 4.86, 34.72], [-3.71, 2.07, 34.72], [-5.22, 4.83, 33.65], [-0.65, 5.1, 33.65], [-3.09, 0.56, 33.64], [-2.81, 3.37, 33.67], [-0.66, 2.04, 33.65], [-5.21, 2.31, 33.65], [-7.66, 3.35, 33.64], [-7.38, 0.59, 33.67], [-2.18, 4.86, 32.59], [-6.75, 2.07, 32.59], [-8.28, 4.89, 31.52], [-3.72, 4.62, 31.53], [-1.28, 3.58, 31.54], [-1.56, 0.76, 31.51], [-3.71, 2.1, 31.52], [-8.29, 1.83, 31.53], [-5.85, 0.79, 31.54], [-6.13, 3.55, 31.51], [-5.22, 4.83, 30.42], [-0.65, 2.07, 30.43], [-2.09, 4.86, 29.38], [-6.74, 5.09, 29.31], [-9.12, 0.64, 29.3], [-8.88, 3.4, 29.35], [-6.77, 2.05, 29.41], [-2.17, 2.23, 29.4], [-4.67, 3.3, 29.4], [-4.25, 0.52, 29.35], [-8.25, 4.92, 28.11], [-3.66, 2.04, 28.3], [-5.17, 4.86, 27.25], [-0.7, 4.7, 27.22], [-7.31, 3.55, 27.15], [-7.63, 0.84, 27.0], [-0.66, 2.2, 27.2], [-5.16, 1.8, 27.23], [-2.64, 0.83, 27.13], [-3.09, 3.57, 27.42], [-2.29, 4.64, 26.24], [-6.64, 2.14, 26.29], [-3.85, 5.02, 25.34], [-5.92, 2.5, 24.77], [-3.67, 1.93, 24.86], [-1.64, 3.27, 25.21]], "relaxed_positions_A": [[-1.1, 2.27, 6.53], [-3.31, 3.79, 6.82], [-1.1, 5.15, 7.32], [-0.8, 1.13, 7.59], [-3.73, 1.17, 7.97], [-1.44, 1.52, 9.1], [-3.07, 1.66, 9.42], [-3.36, 3.23, 9.61], [-1.02, 4.53, 10.27], [-3.41, 0.66, 10.62], [-1.16, 3.43, 12.66], [-3.52, 1.76, 12.98], [-1.17, 0.45, 13.57], [-1.47, 4.47, 13.83], [-3.09, 4.36, 14.2], [-0.81, 4.01, 15.29], [-3.76, 3.89, 15.66], [-3.46, 2.34, 15.92], [-1.23, 1.03, 16.51], [-3.44, 4.94, 16.83], [-1.04, 2.13, 18.82], [-3.29, 3.83, 19.17], [-1.15, 5.17, 19.93], [-0.76, 1.15, 20.06], [-3.74, 1.34, 20.43], [-1.44, 1.83, 21.42], [-3.02, 1.67, 21.87], [-3.47, 3.05, 22.56], [-0.94, 4.39, 22.81], [-3.17, 0.51, 22.97], [-5.67, 2.27, 6.53], [-7.88, 3.79, 6.82], [-5.67, 5.15, 7.32], [-5.37, 1.13, 7.59], [-8.3, 1.17, 7.97], [-6.01, 1.52, 9.1], [-7.64, 1.66, 9.42], [-7.93, 3.23, 9.61], [-5.59, 4.53, 10.27], [-7.98, 0.66, 10.62], [-5.73, 3.43, 12.66], [-8.08, 1.76, 12.98], [-5.74, 0.45, 13.57], [-6.04, 4.47, 13.83], [-7.66, 4.36, 14.2], [-5.38, 4.01, 15.29], [-8.33, 3.89, 15.66], [-8.03, 2.34, 15.92], [-5.8, 1.03, 16.51], [-8.01, 4.94, 16.83], [-5.71, 2.12, 18.92], [-7.85, 3.84, 19.26], [-5.56, 5.11, 19.81], [-5.36, 1.09, 20.1], [-8.28, 1.2, 20.41], [-6.01, 1.46, 21.58], [-7.64, 1.62, 21.92], [-7.9, 3.2, 22.08], [-5.71, 4.5, 22.94], [-8.06, 0.55, 23.02], [-8.31, 5.13, 44.29], [-1.25, 4.02, 44.05], [-8.54, 1.83, 44.21], [-6.1, 4.78, 44.57], [-5.36, 4.84, 43.04], [-0.73, 2.5, 43.25], [-2.22, 4.9, 42.13], [-6.85, 5.14, 42.08], [-0.15, 0.49, 42.09], [-8.86, 3.35, 42.0], [-6.88, 2.06, 42.08], [-2.18, 2.22, 42.2], [-4.74, 3.4, 42.2], [-4.39, 0.56, 42.29], [-8.34, 4.87, 41.0], [-3.76, 2.07, 41.23], [-5.24, 4.9, 39.93], [-0.69, 4.64, 39.92], [-7.35, 3.59, 39.97], [-7.73, 0.81, 39.95], [-0.75, 2.08, 40.0], [-5.28, 1.85, 40.05], [-2.87, 0.75, 40.03], [-3.14, 3.55, 40.01], [-2.21, 4.85, 38.9], [-6.79, 2.09, 38.91], [-8.29, 4.83, 37.81], [-3.71, 5.1, 37.81], [-6.15, 0.56, 37.8], [-5.87, 3.38, 37.83], [-3.72, 2.04, 37.81], [-8.28, 2.31, 37.81], [-1.59, 3.35, 37.8], [-1.3, 0.59, 37.83], [-5.25, 4.86, 36.75], [-0.68, 2.07, 36.75], [-2.2, 4.89, 35.68], [-6.79, 4.62, 35.69], [-4.34, 3.58, 35.7], [-4.62, 0.76, 35.67], [-6.77, 2.1, 35.68], [-2.22, 1.83, 35.69], [-8.91, 0.79, 35.7], [-0.05, 3.55, 35.67], [-8.29, 4.86, 34.62], [-3.72, 2.07, 34.62], [-5.24, 4.83, 33.56], [-0.66, 5.1, 33.55], [-3.11, 0.56, 33.54], [-2.83, 3.38, 33.57], [-0.67, 2.04, 33.56], [-5.23, 2.31, 33.55], [-7.68, 3.35, 33.54], [-7.4, 0.59, 33.57], [-2.2, 4.86, 32.49], [-6.77, 2.07, 32.49], [-8.29, 4.89, 31.42], [-3.74, 4.62, 31.43], [-1.29, 3.58, 31.44], [-1.57, 0.76, 31.41], [-3.72, 2.1, 31.42], [-8.31, 1.83, 31.43], [-5.86, 0.79, 31.44], [-6.14, 3.55, 31.41], [-5.23, 4.84, 30.35], [-0.67, 2.07, 30.35], [-2.09, 4.85, 29.32], [-6.76, 5.17, 29.25], [-9.18, 0.61, 29.24], [-8.84, 3.38, 29.3], [-6.8, 2.05, 29.35], [-2.18, 2.31, 29.33], [-4.74, 3.25, 29.33], [-4.2, 0.48, 29.28], [-8.27, 4.94, 28.07], [-3.68, 2.04, 28.24], [-5.18, 4.86, 27.26], [-0.74, 4.64, 27.2], [-7.26, 3.58, 27.13], [-7.71, 0.9, 26.97], [-0.67, 2.22, 27.17], [-5.18, 1.72, 27.2], [-2.6, 0.87, 27.06], [-3.17, 3.62, 27.4], [-2.34, 4.64, 26.2], [-6.64, 2.15, 26.25], [-3.91, 5.07, 25.33], [-5.9, 2.5, 24.75], [-3.68, 1.88, 24.86], [-1.7, 3.23, 25.21]], "largest_force_eV_per_A": 0.054}, "notes_on_the_results": {"warnings": ["In the slab of NdAlO₃, the elements' potentials have shifted from the bulk's by amounts that differ by 0.35 eV, and their mean places its edges.", "NdAlO₃'s bare levels, and so the dipole, are those of its partly filled plane, and may be far from a real surface's. So may the line-up, where the crystals hardly bond."]}, "run_times": ["structure search with the learned potential PET-MAD and D3 (150 atoms): 511 s on 16 vCPUs (AMD EPYC).", "r²SCAN+rVV10 potentials and edges of a bulk crystal in our DFT code, 2 runs (10 to 20 atoms): 5 to 14 s each on 16 vCPUs (AMD EPYC).", "HSE06 band edges of a bulk crystal in our DFT code (20 atoms): 12 s on 16 vCPUs (AMD EPYC).", "HSE06 band edges of a bulk crystal in our DFT code (10 atoms): 22 s on 16 vCPUs (AMD EPYC).", "r²SCAN+rVV10 relaxation of a slab in our DFT code, 3 runs (60 to 150 atoms): 71 to 464 s each on 16 vCPUs (Intel Xeon).", "r²SCAN+rVV10 single point of a slab in our DFT code, 3 runs (60 to 150 atoms): 16 to 147 s each on 16 vCPUs (AMD EPYC, Intel Xeon)."]}